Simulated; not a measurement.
{"material": "Pna2₁ MgSiN₂(100) on Fd-3m Ge(100)", "family": "junctions of semiconductors and insulators", "design": {"substrate": "Ge", "film": "MgSiN2", "fit": 1}, "method": "One abrupt interface between two stoichiometric slabs in vacuum, at 0 K, with the film strained to the substrate. Indices are on the axes of each space group's standard setting. Each crystal was relaxed beforehand in r²SCAN+rVV10 in VASP. The learned potential PET-MAD ranked its faces and endings, and with D3 chose the arrangement, and but for magnetic metals and some other magnets set the film's thinning and inner displacements and each slab's far face, which DFT holds as they are. r²SCAN+rVV10 in our DFT code (PAW, 480 eV, dipole correction) relaxed up to 6 Å on each side of the interface, and the same atoms of each slab alone, for up to three pairs of endings. The values are those of the pair with the highest work of separation less the cost of its two cuts, which is the potential's less what the bare slabs gain in DFT. Band edges are those of the unstrained bulk crystals in HSE06, plus any spin–orbit shift from r²SCAN in VASP, lined up by the atoms' potentials in each slab's middle, and followed to the interface along any field there.", "check_against_measurements": {"summary": "The valence offsets were compared with published measurements on 103 pairs, whatever face was measured, and the conduction offsets on 40, many of them derived from measured gaps. They were 0.91 and 0.93 eV off (root mean square). Half of the valence offsets were within 0.38 eV, but 19 missed by over 1 eV, and the worst by 3.9 eV. Sorted afterwards, those with a face that is said to be made neutral by a partly filled plane, or with a warning of a field, did no better than predicting no change, and those with a gap of over 6 eV were about 1.2 eV off. The work and the dipole are unchecked. About a fifth of the library was added after this comparison: most of its magnets, ordered alloys and semimetals, every crystal of over 24 atoms, and those with Pr, Nd or a noble gas.", "properties": {"valence offset": {"bar": "missed, with a mean error in a change of 0.92 eV, against a bar of 0.35 and 1.76 for predicting no change", "least_change_taken_as_resolved": "0.95 eV"}, "conduction offset": {"bar": "missed, with a mean error in a change of 0.70 eV, against a bar of 0.35 and 1.42 for predicting no change", "least_change_taken_as_resolved": "0.95 eV"}}}, "known_limit": "Our DFT code often warns that a k-mesh, which is shifted off Γ, lacks the crystal's symmetry. For 107 bulk crystals with that warning, the HSE06 gaps were within 0.1 eV of VASP's. Its effect on the slabs is untested.", "warnings": ["Nothing tests how far the two crystals would react in time, or whether this interface could be grown. Other faces, endings or oxygen contents can give very different values."], "caution": "Some of these results are doubtful; see the notes after them.", "substrate": {"formula": "Ge", "space_group": "Fd-3m", "lattice_lengths_A": [5.658, 5.658, 5.658], "face": "(100)", "cells_in_the_ending": 1, "outer_planes_before_relaxing": "Ge, Ge at 1.4 Å, Ge at 2.8 Å", "hse06_gap_eV": 0.67, "r2scan_rvv10_gap_without_spin_orbit_coupling_eV": 0.44, "spin_orbit_coupling_included": true, "bare_ionisation_energy_eV": 4.58, "bare_electron_affinity_eV": 3.9}, "film": {"formula": "MgSiN2", "space_group": "Pna2_1", "lattice_lengths_A": [5.261, 6.445, 4.974], "face": "(100)", "cells_in_the_ending": 1, "outer_planes_before_relaxing": "MgSiN, N at 0.3 Å, MgSiN at 0.9 Å, N at 1.1 Å", "on_the_relaxed_bare_face": "each element's outermost atom lies at a depth of 0.0 Å for N, 0.0 Å for Mg and 0.5 Å for Si", "note": "The lattice lengths are the unstrained crystal's, and the bare levels the strained film's.", "hse06_gap_eV": 5.59, "r2scan_rvv10_gap_without_spin_orbit_coupling_eV": 4.77, "spin_orbit_coupling_included": false, "bare_ionisation_energy_eV": 6.36, "bare_electron_affinity_eV": 0.77}, "fit": "3 cells of MgSiN₂(100) on 6 of Ge(100), with [01-1] along [011], in 96.0 Å² and 276 atoms; the film is strained by +4.4% and −4.4% in the plane and −0.5% along its normal", "values": {"valence_offset_eV": -2.1, "conduction_offset_eV": 2.82, "work_of_separation_J_per_m2": 1.63, "shortest_distance_across_A": 1.89, "interface_dipole_eV": -0.31, "alignment": "straddling (type I), with the lower conduction edge in Ge and the higher valence edge in Ge"}, "standard_errors": {}, "definitions": {"valence_offset_eV": "The film's valence edge less the substrate's.", "conduction_offset_eV": "The film's conduction edge less the substrate's.", "work_of_separation_J_per_m2": "The energy to part the interface into two relaxed slabs, with the film still strained.", "shortest_distance_across_A": "The shortest distance between an atom of the substrate and one of the film.", "interface_dipole_eV": "How far joining raises the film's levels against the substrate's, from where a common vacuum level puts them."}, "search": ["the learned potential PET-MAD, with D3's dispersion, relaxed 32 placings, and has a work of separation of 1.61 J/m² for this one", "Ge ends, before relaxing and in one cell of its face, in Ge, Ge at 1.4 Å, Ge at 2.8 Å", "MgSiN₂ ends, before relaxing and in one cell of its face, in MgSiN, N at 0.3 Å, MgSiN at 0.9 Å, N at 1.1 Å", "the far face of Ge, away from the interface, is capped with hydrogen, which the count of atoms includes"], "other_endings": [], "bonding": "shortest distance across 1.89 Å (N–Ge, the film's atom first); contacts within 1.17 times their covalent radii and 0.7 Å of both atoms' shortest: N–Ge 3.1 per nm² at 1.89–2.03 Å, Si–Ge 3.1 per nm² at 2.41–2.48 Å, Mg–Ge 1.0 per nm² at 3.04 Å", "structure": {"cell_A": [[8.002, 0.0, 0.0], [0.0, 12.002, 0.0], [0.0, 0.0, 53.76]], "symbols": "Ge Ge Ge Ge Ge Ge Ge Ge Ge Ge Ge Ge Ge Ge Ge Ge H H Ge Ge Ge Ge Ge Ge Ge Ge Ge Ge Ge Ge Ge Ge Ge Ge H H Ge Ge Ge Ge Ge Ge Ge Ge Ge Ge Ge Ge Ge Ge Ge Ge H H Ge Ge Ge Ge Ge Ge Ge Ge Ge Ge Ge Ge Ge Ge Ge Ge H H Ge Ge Ge Ge Ge Ge Ge Ge Ge Ge Ge Ge Ge Ge Ge Ge H H Ge Ge Ge Ge Ge Ge Ge Ge Ge Ge Ge Ge Ge Ge Ge Ge H H N Mg Si N N Si Mg N N Mg Si N N Si Mg N N Mg Si N N Si Mg N N Mg Si N N Si Mg N N Mg Si N N Si Mg N N Mg Si N N Si Mg N N Mg Si N N Si Mg N N Mg Si N N Si Mg N N Mg Si N N Si Mg N N Mg Si N N Si Mg N N Mg Si N N Si Mg N N Mg Si N N Si Mg N N Mg Si N N Si Mg N N Mg Si N N Si Mg N N Mg Si N N Si Mg N N Mg Si N N Si Mg N N Mg Si N N Si Mg N N Mg Si N N Si Mg N N Mg Si N N Si Mg N N Mg Si N N Si Mg N N Mg Si N N Si Mg N", "substrate_atoms": 108, "positions_from_the_learned_potential_A": [[0.01, 2.01, 7.48], [0.0, 0.01, 8.86], [2.0, 0.0, 10.27], [2.0, 2.0, 11.69], [-0.0, 2.0, 13.11], [-0.0, 4.0, 14.52], [2.0, 4.0, 15.94], [2.0, 2.0, 17.35], [0.0, 2.0, 18.77], [0.0, 0.0, 20.18], [2.0, -0.0, 21.59], [2.0, 2.0, 23.01], [0.01, 1.99, 24.35], [0.05, 0.02, 25.74], [1.98, 0.1, 27.24], [1.2, 2.05, 28.65], [1.19, 2.02, 6.54], [6.81, 2.01, 6.54], [0.01, 6.01, 7.48], [0.0, 4.01, 8.86], [2.0, 4.01, 10.27], [2.0, 6.01, 11.69], [-0.0, 6.0, 13.11], [-0.0, 8.0, 14.52], [2.0, 8.0, 15.94], [2.0, 6.0, 17.35], [0.0, 6.0, 18.77], [-0.0, 4.0, 20.18], [2.0, 4.0, 21.59], [2.0, 6.0, 23.01], [7.99, 6.04, 24.39], [8.0, 4.0, 25.7], [1.83, 4.05, 27.33], [1.15, 6.12, 28.57], [1.19, 6.02, 6.54], [6.81, 6.01, 6.54], [0.01, 10.01, 7.48], [0.0, 8.01, 8.86], [2.0, 8.01, 10.27], [2.0, 10.01, 11.69], [-0.0, 10.0, 13.11], [-0.0, 12.0, 14.52], [2.0, 12.0, 15.94], [2.0, 10.0, 17.35], [0.0, 10.0, 18.77], [-0.0, 8.0, 20.18], [2.0, 8.0, 21.59], [2.0, 10.0, 23.01], [7.99, 10.0, 24.39], [7.9, 8.02, 25.83], [1.9, 8.0, 27.2], [1.77, 10.04, 28.48], [1.19, 10.02, 6.54], [6.81, 10.01, 6.54], [4.01, 2.01, 7.48], [4.0, 0.01, 8.86], [6.0, 0.0, 10.27], [6.0, 2.0, 11.69], [4.0, 2.0, 13.11], [4.0, 4.0, 14.52], [6.0, 4.0, 15.94], [6.0, 2.0, 17.35], [4.0, 2.0, 18.77], [4.0, -0.0, 20.18], [6.0, -0.0, 21.59], [6.0, 2.0, 23.01], [4.0, 1.98, 24.47], [4.08, 0.0, 25.96], [6.18, 11.93, 27.31], [6.54, 1.97, 28.59], [5.2, 2.02, 6.54], [2.81, 2.01, 6.54], [4.01, 6.01, 7.48], [4.0, 4.01, 8.86], [6.0, 4.01, 10.27], [6.0, 6.01, 11.69], [4.0, 6.0, 13.11], [4.0, 8.0, 14.52], [6.0, 8.0, 15.94], [6.0, 6.0, 17.35], [4.0, 6.0, 18.77], [4.0, 4.0, 20.18], [6.0, 4.0, 21.59], [6.0, 6.0, 23.01], [4.01, 6.0, 24.49], [3.9, 3.98, 25.92], [6.02, 3.8, 27.09], [6.66, 5.65, 28.49], [5.2, 6.02, 6.54], [2.81, 6.01, 6.54], [4.01, 10.01, 7.48], [4.0, 8.01, 8.86], [6.0, 8.01, 10.27], [6.0, 10.01, 11.69], [4.0, 10.0, 13.11], [4.0, 12.0, 14.52], [6.0, 12.0, 15.94], [6.0, 10.0, 17.35], [4.0, 10.0, 18.77], [4.0, 8.0, 20.18], [6.0, 8.0, 21.59], [6.0, 10.0, 23.01], [4.01, 9.98, 24.5], [4.04, 7.97, 26.0], [6.05, 7.96, 27.55], [7.18, 10.04, 28.66], [5.2, 10.02, 6.54], [2.81, 10.01, 6.54], [4.01, 9.57, 47.22], [5.24, 11.19, 47.18], [2.54, 0.98, 46.66], [1.76, 11.55, 46.82], [4.17, 0.8, 46.43], [5.34, 2.1, 46.36], [2.56, 4.24, 46.35], [1.64, 2.33, 46.17], [2.96, 10.3, 44.59], [3.98, 0.18, 44.42], [1.22, 2.12, 44.43], [0.14, 0.8, 44.33], [5.81, 11.55, 43.83], [6.57, 1.12, 43.72], [3.96, 3.19, 43.69], [2.64, 1.57, 43.54], [3.98, 9.57, 42.03], [5.3, 11.18, 41.88], [2.57, 1.1, 41.84], [1.79, 11.55, 41.71], [4.14, 0.8, 41.23], [5.25, 2.11, 41.11], [2.61, 4.2, 41.05], [1.66, 2.31, 40.92], [2.99, 10.31, 39.41], [3.95, 0.2, 39.27], [1.25, 2.11, 39.22], [0.14, 0.8, 39.1], [5.79, 11.55, 38.61], [6.57, 1.1, 38.49], [3.97, 3.18, 38.45], [2.65, 1.57, 38.3], [3.98, 9.57, 36.8], [5.3, 11.18, 36.65], [2.57, 1.1, 36.61], [1.79, 11.55, 36.48], [4.14, 0.8, 36.0], [5.25, 2.11, 35.88], [2.61, 4.2, 35.82], [1.66, 2.31, 35.69], [2.98, 10.3, 34.15], [3.94, 0.22, 34.03], [1.26, 2.11, 33.99], [0.15, 0.8, 33.89], [5.79, 11.56, 33.37], [6.58, 1.11, 33.29], [3.99, 3.2, 33.17], [2.66, 1.61, 33.05], [3.98, 9.52, 31.49], [5.24, 11.15, 31.37], [2.63, 1.13, 31.35], [1.81, 11.58, 31.31], [4.2, 0.81, 30.77], [5.31, 2.08, 30.73], [2.78, 4.41, 30.42], [1.7, 2.35, 30.45], [6.68, 1.57, 47.22], [7.91, 3.19, 47.18], [5.21, 4.98, 46.66], [4.43, 3.54, 46.82], [6.83, 4.8, 46.43], [0.0, 6.1, 46.36], [5.23, 8.24, 46.35], [4.31, 6.33, 46.17], [5.63, 2.3, 44.59], [6.65, 4.18, 44.42], [3.89, 6.12, 44.43], [2.8, 4.81, 44.33], [0.48, 3.55, 43.83], [1.24, 5.12, 43.72], [6.63, 7.19, 43.69], [5.31, 5.57, 43.54], [6.65, 1.57, 42.03], [7.97, 3.18, 41.88], [5.24, 5.1, 41.84], [4.46, 3.55, 41.71], [6.81, 4.8, 41.23], [7.92, 6.11, 41.11], [5.28, 8.2, 41.05], [4.32, 6.31, 40.92], [5.66, 2.31, 39.41], [6.61, 4.2, 39.27], [3.92, 6.11, 39.22], [2.81, 4.8, 39.1], [0.46, 3.55, 38.61], [1.24, 5.11, 38.49], [6.64, 7.18, 38.45], [5.32, 5.57, 38.3], [6.65, 1.57, 36.8], [7.97, 3.18, 36.65], [5.24, 5.1, 36.61], [4.46, 3.55, 36.48], [6.81, 4.8, 36.0], [7.92, 6.11, 35.88], [5.28, 8.2, 35.82], [4.32, 6.31, 35.69], [5.65, 2.3, 34.18], [6.61, 4.17, 34.06], [3.95, 6.09, 33.98], [2.83, 4.79, 33.87], [0.45, 3.55, 33.41], [1.24, 5.09, 33.34], [6.61, 7.2, 33.27], [5.37, 5.53, 33.04], [6.74, 1.64, 31.63], [0.04, 3.3, 31.36], [5.19, 5.17, 31.29], [4.56, 3.55, 31.19], [6.78, 5.03, 30.43], [7.98, 6.23, 30.78], [5.17, 8.0, 30.46], [4.12, 6.21, 30.49], [1.35, 5.57, 47.22], [2.58, 7.19, 47.18], [7.88, 8.98, 46.66], [7.1, 7.54, 46.82], [1.5, 8.8, 46.43], [2.67, 10.1, 46.36], [7.9, 0.24, 46.35], [6.97, 10.33, 46.17], [0.29, 6.3, 44.59], [1.32, 8.18, 44.42], [6.56, 10.12, 44.43], [5.47, 8.81, 44.33], [3.15, 7.55, 43.83], [3.9, 9.12, 43.72], [1.29, 11.19, 43.69], [7.97, 9.57, 43.54], [1.32, 5.57, 42.03], [2.64, 7.18, 41.88], [7.9, 9.1, 41.84], [7.13, 7.55, 41.71], [1.47, 8.8, 41.23], [2.59, 10.11, 41.11], [7.95, 0.2, 41.05], [6.99, 10.31, 40.92], [0.32, 6.31, 39.41], [1.28, 8.2, 39.27], [6.59, 10.11, 39.22], [5.48, 8.81, 39.1], [3.13, 7.55, 38.61], [3.91, 9.11, 38.49], [1.3, 11.18, 38.45], [7.98, 9.57, 38.3], [1.32, 5.57, 36.8], [2.64, 7.18, 36.65], [7.9, 9.1, 36.61], [7.13, 7.55, 36.48], [1.47, 8.8, 36.0], [2.59, 10.11, 35.88], [7.95, 0.2, 35.82], [6.99, 10.31, 35.69], [0.33, 6.32, 34.19], [1.3, 8.22, 34.02], [6.55, 10.13, 34.01], [5.46, 8.82, 33.88], [3.15, 7.52, 33.4], [3.9, 9.08, 33.24], [1.29, 11.18, 33.28], [7.93, 9.6, 33.13], [1.26, 5.51, 31.65], [2.61, 7.14, 31.43], [7.85, 9.13, 31.47], [7.06, 7.59, 31.27], [1.44, 8.76, 31.06], [2.46, 10.06, 30.79], [7.97, 0.21, 30.73], [6.97, 10.34, 30.52]], "relaxed_positions_A": [[0.01, 2.01, 7.48], [0.0, 0.01, 8.86], [2.0, 0.0, 10.27], [2.0, 2.0, 11.69], [0.0, 2.0, 13.11], [0.0, 4.0, 14.52], [2.0, 4.0, 15.94], [2.0, 2.0, 17.35], [0.0, 2.0, 18.77], [0.0, 0.0, 20.18], [2.0, 0.0, 21.59], [2.0, 2.0, 23.01], [0.0, 1.99, 24.35], [0.04, 0.02, 25.75], [1.98, 0.11, 27.24], [1.2, 2.06, 28.65], [1.19, 2.02, 6.54], [6.81, 2.01, 6.54], [0.01, 6.01, 7.48], [0.0, 4.01, 8.86], [2.0, 4.01, 10.27], [2.0, 6.01, 11.69], [0.0, 6.0, 13.11], [0.0, 8.0, 14.52], [2.0, 8.0, 15.94], [2.0, 6.0, 17.35], [0.0, 6.0, 18.77], [0.0, 4.0, 20.18], [2.0, 4.0, 21.59], [2.0, 6.0, 23.01], [7.99, 6.04, 24.39], [7.99, 4.0, 25.69], [1.8, 4.06, 27.33], [1.14, 6.14, 28.55], [1.19, 6.02, 6.54], [6.81, 6.01, 6.54], [0.01, 10.01, 7.48], [0.0, 8.01, 8.86], [2.0, 8.01, 10.27], [2.0, 10.01, 11.69], [0.0, 10.0, 13.11], [0.0, 12.0, 14.52], [2.0, 12.0, 15.94], [2.0, 10.0, 17.35], [0.0, 10.0, 18.77], [0.0, 8.0, 20.18], [2.0, 8.0, 21.59], [2.0, 10.0, 23.01], [7.99, 10.01, 24.39], [7.93, 8.02, 25.81], [1.93, 8.0, 27.18], [1.78, 10.04, 28.47], [1.19, 10.02, 6.54], [6.81, 10.01, 6.54], [4.01, 2.01, 7.48], [4.0, 0.01, 8.86], [6.0, 0.0, 10.27], [6.0, 2.0, 11.69], [4.0, 2.0, 13.11], [4.0, 4.0, 14.52], [6.0, 4.0, 15.94], [6.0, 2.0, 17.35], [4.0, 2.0, 18.77], [4.0, 0.0, 20.18], [6.0, 0.0, 21.59], [6.0, 2.0, 23.01], [4.0, 1.98, 24.47], [4.08, 0.01, 25.95], [6.18, 11.93, 27.32], [6.55, 1.99, 28.58], [5.2, 2.02, 6.54], [2.81, 2.01, 6.54], [4.01, 6.01, 7.48], [4.0, 4.01, 8.86], [6.0, 4.01, 10.27], [6.0, 6.01, 11.69], [4.0, 6.0, 13.11], [4.0, 8.0, 14.52], [6.0, 8.0, 15.94], [6.0, 6.0, 17.35], [4.0, 6.0, 18.77], [4.0, 4.0, 20.18], [6.0, 4.0, 21.59], [6.0, 6.0, 23.01], [4.01, 6.01, 24.48], [3.88, 3.99, 25.91], [6.01, 3.8, 27.08], [6.66, 5.66, 28.47], [5.2, 6.02, 6.54], [2.81, 6.01, 6.54], [4.01, 10.01, 7.48], [4.0, 8.01, 8.86], [6.0, 8.01, 10.27], [6.0, 10.01, 11.69], [4.0, 10.0, 13.11], [4.0, 12.0, 14.52], [6.0, 12.0, 15.94], [6.0, 10.0, 17.35], [4.0, 10.0, 18.77], [4.0, 8.0, 20.18], [6.0, 8.0, 21.59], [6.0, 10.0, 23.01], [4.01, 10.0, 24.5], [4.07, 7.98, 25.97], [6.09, 7.97, 27.53], [7.17, 10.05, 28.68], [5.2, 10.02, 6.54], [2.81, 10.01, 6.54], [4.02, 9.57, 47.24], [5.25, 11.18, 47.2], [2.55, 0.97, 46.68], [1.77, 11.54, 46.84], [4.17, 0.79, 46.45], [5.34, 2.09, 46.38], [2.56, 4.23, 46.37], [1.64, 2.32, 46.19], [2.96, 10.3, 44.61], [3.99, 0.17, 44.44], [1.23, 2.11, 44.45], [0.14, 0.8, 44.35], [5.82, 11.55, 43.85], [6.57, 1.11, 43.74], [3.96, 3.18, 43.71], [2.64, 1.57, 43.56], [3.99, 9.57, 42.05], [5.31, 11.18, 41.9], [2.57, 1.1, 41.86], [1.8, 11.54, 41.73], [4.14, 0.8, 41.25], [5.26, 2.1, 41.13], [2.62, 4.2, 41.07], [1.66, 2.3, 40.94], [2.99, 10.3, 39.43], [3.95, 0.2, 39.29], [1.26, 2.11, 39.24], [0.15, 0.8, 39.12], [5.8, 11.55, 38.63], [6.58, 1.1, 38.51], [3.97, 3.17, 38.47], [2.65, 1.57, 38.32], [3.99, 9.57, 36.82], [5.31, 11.18, 36.67], [2.57, 1.1, 36.63], [1.8, 11.54, 36.5], [4.14, 0.8, 36.02], [5.26, 2.1, 35.9], [2.62, 4.2, 35.84], [1.66, 2.3, 35.71], [2.98, 10.29, 34.17], [3.95, 0.22, 34.04], [1.27, 2.1, 34.0], [0.16, 0.79, 33.91], [5.79, 11.56, 33.38], [6.59, 1.1, 33.31], [4.0, 3.2, 33.17], [2.66, 1.61, 33.06], [3.98, 9.53, 31.5], [5.25, 11.15, 31.37], [2.64, 1.12, 31.35], [1.81, 11.58, 31.32], [4.21, 0.81, 30.79], [5.33, 2.07, 30.72], [2.79, 4.41, 30.44], [1.69, 2.34, 30.46], [6.68, 1.56, 47.24], [7.91, 3.18, 47.2], [5.22, 4.97, 46.68], [4.44, 3.54, 46.84], [6.84, 4.8, 46.45], [0.01, 6.09, 46.38], [5.23, 8.23, 46.37], [4.31, 6.32, 46.19], [5.63, 2.3, 44.61], [6.65, 4.17, 44.44], [3.9, 6.11, 44.45], [2.81, 4.8, 44.35], [0.48, 3.54, 43.85], [1.24, 5.11, 43.74], [6.63, 7.18, 43.71], [5.31, 5.57, 43.56], [6.65, 1.57, 42.05], [7.97, 3.18, 41.9], [5.24, 5.1, 41.86], [4.46, 3.54, 41.73], [6.81, 4.8, 41.25], [7.93, 6.1, 41.13], [5.28, 8.2, 41.07], [4.33, 6.3, 40.94], [5.66, 2.3, 39.43], [6.62, 4.2, 39.29], [3.92, 6.11, 39.24], [2.81, 4.8, 39.12], [0.46, 3.54, 38.63], [1.24, 5.1, 38.51], [6.64, 7.17, 38.47], [5.32, 5.57, 38.32], [6.65, 1.57, 36.82], [7.97, 3.18, 36.67], [5.24, 5.1, 36.63], [4.46, 3.54, 36.5], [6.81, 4.8, 36.02], [7.93, 6.1, 35.9], [5.28, 8.2, 35.84], [4.33, 6.3, 35.71], [5.65, 2.3, 34.2], [6.61, 4.17, 34.08], [3.96, 6.09, 33.99], [2.84, 4.78, 33.89], [0.45, 3.54, 33.43], [1.24, 5.08, 33.35], [6.63, 7.19, 33.27], [5.38, 5.52, 33.05], [6.74, 1.64, 31.65], [0.05, 3.3, 31.37], [5.21, 5.17, 31.29], [4.57, 3.55, 31.19], [6.78, 5.04, 30.4], [8.01, 6.23, 30.76], [5.17, 7.99, 30.5], [4.12, 6.21, 30.51], [1.35, 5.57, 47.24], [2.58, 7.18, 47.2], [7.88, 8.97, 46.68], [7.1, 7.54, 46.84], [1.5, 8.8, 46.45], [2.67, 10.09, 46.38], [7.9, 0.23, 46.37], [6.98, 10.33, 46.19], [0.29, 6.3, 44.61], [1.32, 8.17, 44.44], [6.56, 10.11, 44.45], [5.47, 8.8, 44.35], [3.15, 7.54, 43.85], [3.91, 9.11, 43.74], [1.3, 11.18, 43.71], [7.98, 9.57, 43.56], [1.32, 5.57, 42.05], [2.64, 7.18, 41.9], [7.91, 9.1, 41.86], [7.13, 7.54, 41.73], [1.47, 8.8, 41.25], [2.59, 10.1, 41.13], [7.95, 0.19, 41.07], [6.99, 10.3, 40.94], [0.33, 6.3, 39.43], [1.28, 8.2, 39.29], [6.59, 10.11, 39.24], [5.48, 8.8, 39.12], [3.13, 7.55, 38.63], [3.91, 9.1, 38.51], [1.31, 11.18, 38.47], [7.99, 9.57, 38.32], [1.32, 5.57, 36.82], [2.64, 7.18, 36.67], [7.91, 9.1, 36.63], [7.13, 7.54, 36.5], [1.47, 8.8, 36.02], [2.59, 10.1, 35.9], [7.95, 0.19, 35.84], [6.99, 10.3, 35.71], [0.34, 6.32, 34.21], [1.31, 8.22, 34.02], [6.55, 10.13, 34.03], [5.46, 8.81, 33.89], [3.16, 7.52, 33.41], [3.9, 9.08, 33.24], [1.29, 11.18, 33.28], [7.93, 9.6, 33.15], [1.25, 5.5, 31.67], [2.61, 7.14, 31.44], [7.85, 9.12, 31.48], [7.06, 7.58, 31.27], [1.44, 8.75, 31.11], [2.46, 10.05, 30.78], [7.97, 0.22, 30.73], [6.98, 10.34, 30.54]], "largest_force_eV_per_A": 0.066}, "notes_on_the_results": {"warnings": ["Alone, the slab of Ge has rearranged, moving an atom of Ge by 1.2 Å. Its bare levels are that slab's, and the work is measured against it."]}, "run_times": ["structure search with the learned potential PET-MAD and D3 (276 atoms): 649 s on 16 vCPUs (AMD EPYC).", "r²SCAN+rVV10 potentials and edges of a bulk crystal in our DFT code, 2 runs (2 to 16 atoms): 3 to 6 s each on 16 vCPUs (AMD EPYC).", "HSE06 band edges of a bulk crystal in our DFT code, 2 runs (2 to 16 atoms): 4 to 16 s each on 16 vCPUs (AMD EPYC).", "r²SCAN+rVV10 relaxation of a slab in our DFT code, 3 runs (108 to 276 atoms): 78 to 522 s each on 16 vCPUs (AMD EPYC).", "r²SCAN+rVV10 single point of a slab in our DFT code (276 atoms): 233 s on 60 vCPUs (AMD EPYC).", "r²SCAN+rVV10 single point of a slab in our DFT code, 2 runs (108 to 168 atoms): 106 to 180 s each on 16 vCPUs (AMD EPYC, Intel Xeon)."]}